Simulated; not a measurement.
{"property": "how strain changes a point defect's energies", "host": "monoclinic ZrO2", "formula": "ZrO2", "defect": "Re on a site of Zr", "symbol": "Re_Zr", "method": "Plane-wave PAW DFT, in a supercell of 144 sites with one k-point away from Γ, Gaussian smearing of 0.01 eV and no symmetry, at 0 K and without vibrations, dispersion or spin–orbit coupling. Each charge starts from its own lowest site, structure and spin, which a search of many sites, rebonded shapes and random moves had found in r²SCAN and HSE06, without strain. HSE06 relaxed the atoms to 0.005 eV/Å without strain, and to 0.01 at each strain of the series. DD-r²SCAN and r²SCAN each moved the atoms again, without strain. Each method has its own lattice and elastic constants, and its cutoff's middle is 510 eV in HSE06, 570 eV in DD-r²SCAN and 570 eV in r²SCAN. DD-r²SCAN is a dielectric-dependent global hybrid on r²SCAN, whose 20.6% of exact exchange is the inverse of r²SCAN's optical permittivity. Each relaxed cell was searched for lower electronic states, with an open shell's net spin held. A strained one starts from the unstrained structure and magnetic order, so another form may come lower under strain. Dipoles come from the stress less the perfect supercell's, averaged over the defect's own symmetry. Charged formation energies have Kumagai and Oba's correction, with r²SCAN's static permittivity and its slope in the strain. Their dipoles take the band edge's own slope, in place of the program's estimated offset.", "known_error": "Against measurements, and as a share of their mean size, HSE06 missed the volumes of 12 dopants in Si, Ge, GaAs and diamond by 20% on average, the pressure shifts of 16 levels in Si, Ge, GaAs and InP by 19%, and the traceless dipoles of 6 defects in Si and diamond by 26%, with every clear sign right. Most of those levels' shifts are largely the band's own. No other host was checked, and so no oxide or nitride.", "definitions": "Strain and stress are positive in tension. The conventional cell's a lies along x and its b in the plane of x and y, and tensors are listed as xx, yy, zz, yz, xz and xy. The elastic dipole is minus the formation energy's slope in the strain, with the atoms' chemical potentials fixed. The relaxation volume is that energy's slope in the pressure, where 1 Å³ is 6.24 meV/GPa. It's the crystal's change of volume at a fixed number of sites. An atom's listed neighbours are only its nearest, and may leave out bonds that are over about a tenth longer. A charged defect's values depend on where its electrons go, and have the Fermi level tied to the valence band's top unless they name the conduction band. Where a strain splits either edge, dipoles and slopes take its mean, while the series takes the highest valence state and the lowest conduction one. Under biaxial strain the crystal is a film on the named plane with a free face, and under uniaxial stress a bar along the named direction with free sides, both by linear elasticity. The values hold only for the printed form and its copies under the host's symmetry. Any form on an unlike site or along an unlike bond wasn't strained, though it can lie close in energy and have slopes of the other sign.", "notes": ["By the search it can also take the charge -5, -1 and +3, at which it wasn't strained.", "All the methods share a supercell and k-point that needn't have the host's symmetry. Where an unpaired electron has nearly equal orbitals to choose from, that can pick one or turn the dipole."], "host_crystal": {"space_group": "P2_1/c", "a_b_c_Å": {"HSE06": [5.15, 5.197, 5.323], "DD-r²SCAN": [5.135, 5.199, 5.305], "r²SCAN": [5.153, 5.225, 5.33]}, "β_in_HSE06_degrees": 99.6, "volume_per_atom_Å3": {"HSE06": 11.71, "DD-r²SCAN": 11.65, "r²SCAN": 11.8}, "bulk_modulus_GPa": {"HSE06": 203, "DD-r²SCAN": 185, "r²SCAN": 176}, "elastic_constants_in_HSE06_GPa": {"C11": 344, "C12": 177, "C13": 107, "C15": 45, "C22": 393, "C23": 170, "C25": -6, "C33": 293, "C35": 1, "C44": 87, "C46": -10, "C55": 92, "C66": 130}, "band_gap_eV": {"HSE06": 5.3, "DD-r²SCAN": 6.02, "r²SCAN": 4.15}, "gap_under_pressure_meV_per_GPa": {"HSE06": -3.6, "DD-r²SCAN": 1.9, "r²SCAN": 0.8}, "dipole_to_add_per_unit_charge_for_the_conduction_band_in_HSE06_eV": [0.1, 3.7, -3.5, 0.0, -2.1, 0.0]}, "states": [{"charge": 2, "net_spin_μB": 1, "structure_in_HSE06": {"point_group_within_0.04_Å": "1", "in_words": "One Re has 7 O at 1.84 to 2.21 Å, and lies on a site of Zr, which in the perfect crystal has 7 neighbours at a mean 2.15 Å. The largest moments, in μB, are 0.75 on Re.", "nearest_atoms_Å": ["Re 0.00 0.00 0.00", "O -1.09 -1.32 0.68", "O -1.48 1.13 -0.25", "O -0.68 -0.58 -1.76", "O 1.47 -1.00 -0.87", "O 0.58 1.42 1.29", "O 1.08 -0.94 1.58", "O 1.08 1.52 -1.19"]}, "Bader_charges_and_volumes_in_HSE06": "Re +2.92 e and 9.5 Å³; the perfect host's O -1.36 e and 12.7 Å³; the perfect host's Zr +2.73 e and 9.8 Å³", "elastic_dipole_eV": {"HSE06": [-12.3, -6.6, -1.4, -0.8, 0.2, -2.0], "DD-r²SCAN": [-13.6, -7.0, -3.7, -0.8, 0.3, -2.1], "r²SCAN": [-12.3, -6.0, -3.3, -0.7, 0.3, -2.0]}, "relaxation_volume_Å3": {"HSE06": -5.1, "DD-r²SCAN": -7.0, "r²SCAN": -6.6}, "relaxation_volume_with_the_Fermi_level_at_the_conduction_band_Å3": {"HSE06": -6.3, "DD-r²SCAN": -6.4, "r²SCAN": -6.4}, "slopes_of_the_formation_energy": {"meV_per_%_of_biaxial_strain": {"(0 0 1)": {"HSE06": 176, "DD-r²SCAN": 170, "r²SCAN": 151}}, "meV_per_%_of_strain_under_uniaxial_stress": {"[1 0 0]": {"HSE06": 96, "DD-r²SCAN": 106, "r²SCAN": 98}}}}, {"charge": 1, "net_spin_μB": 2, "structure_in_HSE06": {"point_group_within_0.04_Å": "1", "in_words": "One Re has 7 O at 1.94 to 2.12 Å, and lies on a site of Zr, which in the perfect crystal has 7 neighbours at a mean 2.15 Å. The largest moments, in μB, are 1.51 on Re.", "nearest_atoms_Å": ["Re 0.00 0.00 0.00", "O -1.60 1.07 -0.22", "O -1.19 -1.41 0.75", "O -0.75 -0.67 -1.73", "O 1.50 -1.08 -0.90", "O 0.59 1.43 1.40", "O 1.05 -0.97 1.56", "O 1.02 1.48 -1.14"]}, "Bader_charges_and_volumes_in_HSE06": "Re +2.66 e and 10.4 Å³", "elastic_dipole_eV": {"HSE06": [-9.8, -7.7, -5.4, 1.0, -0.9, -1.2], "DD-r²SCAN": [-10.4, -8.0, -6.4, 1.0, -0.9, -1.1], "r²SCAN": [-9.5, -7.2, -5.8, 0.9, -0.9, -1.1]}, "relaxation_volume_Å3": {"HSE06": -5.7, "DD-r²SCAN": -6.8, "r²SCAN": -6.5}, "relaxation_volume_with_the_Fermi_level_at_the_conduction_band_Å3": {"HSE06": -6.3, "DD-r²SCAN": -6.5, "r²SCAN": -6.4}, "slopes_of_the_formation_energy": {"meV_per_%_of_biaxial_strain": {"(0 0 1)": {"HSE06": 120, "DD-r²SCAN": 116, "r²SCAN": 106}}, "meV_per_%_of_strain_under_uniaxial_stress": {"[1 0 0]": {"HSE06": 55, "DD-r²SCAN": 62, "r²SCAN": 56}}}}, {"charge": 0, "net_spin_μB": 3, "structure_in_HSE06": {"point_group_within_0.04_Å": "1", "in_words": "One Re has 6 O at 1.96 to 2.13 Å, and lies 0.25 Å from a site of Zr, which in the perfect crystal has 7 neighbours at a mean 2.15 Å. The largest moments, in μB, are 2.32 on Re and 0.10 on O.", "nearest_atoms_Å": ["Re 0.00 0.00 0.00", "O -1.66 1.02 -0.10", "O -0.71 -0.78 -1.68", "O -1.04 -1.49 0.91", "O 1.12 1.43 -1.02", "O 1.60 -1.17 -0.71", "O 0.73 1.25 1.57"]}, "Bader_charges_and_volumes_in_HSE06": "Re +2.33 e and 11.7 Å³", "elastic_dipole_eV": {"HSE06": [-0.9, -5.5, 0.5, -0.6, 2.2, -4.5], "DD-r²SCAN": [-0.5, -5.9, 1.1, -0.7, 2.0, -4.6], "r²SCAN": [-0.5, -5.6, 1.0, -0.6, 1.9, -4.4]}, "relaxation_volume_Å3": {"HSE06": -1.0, "DD-r²SCAN": -0.2, "r²SCAN": -0.3}, "slopes_of_the_formation_energy": {"meV_per_%_of_biaxial_strain": {"(0 0 1)": {"HSE06": 78, "DD-r²SCAN": 83, "r²SCAN": 78}}, "meV_per_%_of_strain_under_uniaxial_stress": {"[1 0 0]": {"HSE06": -1, "DD-r²SCAN": -9, "r²SCAN": -7}}}}], "levels": [{"transition": "(+2/+1)", "above_the_valence_band_eV": {"HSE06": 2.01, "DD-r²SCAN": 2.23, "r²SCAN": 1.46}, "growth_of_its_distance_from_the_valence_band_meV_per_GPa": {"HSE06": -4, "DD-r²SCAN": 1, "r²SCAN": 1}, "growth_of_its_distance_from_the_conduction_band_meV_per_GPa": {"HSE06": 0, "DD-r²SCAN": 1, "r²SCAN": 0}}, {"transition": "(+1/0)", "above_the_valence_band_eV": {"HSE06": 3.0, "DD-r²SCAN": 3.29, "r²SCAN": 2.43}, "growth_of_its_distance_from_the_valence_band_meV_per_GPa": {"HSE06": 30, "DD-r²SCAN": 41, "r²SCAN": 39}, "growth_of_its_distance_from_the_conduction_band_meV_per_GPa": {"HSE06": -33, "DD-r²SCAN": -39, "r²SCAN": -38}}], "agreement_of_the_methods": "Each of the defect's volumes and slopes has 3 methods. Of the 13 that aren't close to zero, they agree on every sign, and their range is a median 14% of the largest size. They agree on the order of the charges' volumes.", "series_in_HSE06": {"hydrostatic_pressure": {"volume_change_%": [-1.5, 0.0, 1.5], "pressure_GPa": [2.91, 0.0, -3.05], "band_gap_eV": [5.294, 5.296, 5.311], "charge_+2": {"change_in_formation_energy_meV": [-109, 0, 74], "the_same_at_the_conduction_band_meV": [-113, 0, 103], "mean_distance_from_Re_to_its_5_nearest_O_Å": [1.936, 1.936, 1.936]}, "charge_+1": {"change_in_formation_energy_meV": [-112, 0, 102], "the_same_at_the_conduction_band_meV": [-115, 0, 116], "mean_distance_from_Re_to_its_7_nearest_O_Å": [2.037, 2.044, 2.052]}, "charge_0": {"change_in_formation_energy_meV": [-14, 0, 20], "mean_distance_from_Re_to_its_6_nearest_O_Å": [2.043, 2.049, 2.055]}, "(+2/+1)_above_the_valence_band_eV": [2.004, 2.008, 2.036], "(+1/0)_above_the_valence_band_eV": [3.097, 2.999, 2.918]}, "biaxial_strain_on_(0 0 1)": {"strain_%": [-2.0, -1.0, 0.0, 1.0, 2.0], "stress_GPa": [-8.19, -4.09, 0.0, 3.97, 7.74], "volume_change_per_unit_strain": 1.05, "band_gap_eV": [5.553, 5.396, 5.296, 5.226, 5.17], "rise_of_the_valence_top_beyond_its_mean_slope_meV": [-42, -12, 0, -10, -36], "charge_+2": {"change_in_formation_energy_meV": [-462, -205, 0, 147, 243], "the_same_at_the_conduction_band_meV": [52, -6, 0, 6, -9], "mean_distance_from_Re_to_its_5_nearest_O_Å": [1.922, 1.93, 1.936, 1.942, 1.946]}, "charge_+1": {"change_in_formation_energy_meV": [-297, -135, 0, 105, 186], "the_same_at_the_conduction_band_meV": [-40, -35, 0, 35, 60], "mean_distance_from_Re_to_its_7_nearest_O_Å": [2.034, 2.039, 2.044, 2.05, 2.055]}, "charge_0": {"change_in_formation_energy_meV": [-162, -81, 0, 74, 138], "mean_distance_from_Re_to_its_6_nearest_O_Å": [2.032, 2.041, 2.049, 2.057, 2.064]}, "(+2/+1)_above_the_valence_band_eV": [2.173, 2.078, 2.008, 1.967, 1.951], "(+1/0)_above_the_valence_band_eV": [3.134, 3.053, 2.999, 2.967, 2.951]}, "uniaxial_stress_along_[1 0 0]": {"strain_%": [-1.0, 0.0, 1.0], "stress_GPa": [-2.3, 0.0, 2.43], "volume_change_per_unit_strain": 0.47, "band_gap_eV": [5.296, 5.296, 5.285], "charge_+2": {"change_in_formation_energy_meV": [-92, 0, 88], "the_same_at_the_conduction_band_meV": [-92, 0, 66], "mean_distance_from_Re_to_its_5_nearest_O_Å": [1.936, 1.936, 1.937]}, "charge_+1": {"change_in_formation_energy_meV": [-54, 0, 53], "the_same_at_the_conduction_band_meV": [-54, 0, 42], "mean_distance_from_Re_to_its_7_nearest_O_Å": [2.043, 2.044, 2.046]}, "charge_0": {"change_in_formation_energy_meV": [2, 0, 0], "mean_distance_from_Re_to_its_6_nearest_O_Å": [2.048, 2.049, 2.051]}, "(+2/+1)_above_the_valence_band_eV": [2.047, 2.008, 1.973], "(+1/0)_above_the_valence_band_eV": [3.055, 2.999, 2.946]}}, "run_times": ["HSE06 relaxation and search for lower states of the perfect supercell, in the DFT code (144 atoms): 37 s on one H200.", "HSE06 relaxation and search for lower states, in the DFT code, 3 runs (144 atoms): 29 to 58 s each on one H100.", "HSE06 relaxations and searches for lower states under strain of the perfect supercell, in the DFT code, 2 runs (144 atoms): 54 to 107 s each on one H100.", "HSE06 relaxations and searches for lower states under strain of the perfect supercell, in the DFT code (144 atoms): 51 s on one H200.", "HSE06 relaxations and searches for lower states under strain, in the DFT code, 3 runs (144 atoms): 206 to 243 s each on one H100.", "DD-r²SCAN relaxation and search for lower states of the perfect supercell, in the DFT code (144 atoms): 49 s on one H200.", "DD-r²SCAN relaxation and search for lower states, in the DFT code, 3 runs (144 atoms): 38 to 50 s each on one H100.", "r²SCAN relaxation and search for lower states of the perfect supercell, in the DFT code (144 atoms): 147 s on 8 vCPUs (AMD EPYC).", "r²SCAN relaxation and search for lower states, in the DFT code, 3 runs (144 atoms): 295 to 649 s each on 8 vCPUs (Intel Xeon)."]}